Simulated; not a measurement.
{"series": "Thermal ALD on IrSi(011) with SiCl4 and then H2", "what_changes": "the metal's precursor", "about": "These values are gathered from the members' own records, and the series may have further members that aren't given here. A pair of members is compared in the methods that have both. The methods disagree on it if two put it in opposite orders, each by more than any stated margin, and it's otherwise too close to tell if one is within that margin. Signs are counted likewise. A percentage is null where the mean size is within the margin. Agreement between methods doesn't show that they're right.", "quantities": [{"quantity": "the lowest temperature at which the film grows, limited or not, in K", "methods_and_checks": ["Our own mean-field simulations of thermal ALD on one face of the film, every 25 °C from 50 to 650 °C, with rate constants from plane-wave DFT: rev-vdW-DF2's structures and vibrations, and each functional's single points. Doses are 10 Pa of the precursor for 2 s and 100 Pa of each co-reactant for 10 s. optB88-vdW is close kin to rev-vdW-DF2, and RPBE has no dispersion, which can give a molecule a false barrier to landing. The model has only the film's own surface and buries free carbon only where a quantity says so, so it can miss the decomposition that ends a real window. It assumes that by-products never return, so that an uphill cycle can run, that a dose of Si or B limits itself, and that just one layer of a compound film can react in a cycle, and mixes freely. It also assumes that H and a co-reactant's own species don't crowd the precursor's, though in DFT's layers they do. Many windows rest on that, so a note gives rev-vdW-DF2's value with shared crowding where it differs. Each cycle has its own list of steps, whose choice can change a carbon-bearing precursor's growth hundreds of times, and decide whether there is any. A full layer can jam, since a step's products need their whole size in it, which can give a false lack of growth. Growth can be very sensitive to those sizes: making one residue 7% smaller cut one cycle's a hundredfold, and giving fragments that differ only in H their own sizes, in place of one, moved some onsets by over 200 K, in several functionals alike. Growth counts as the film's where it's near its composition, the precursor doesn't go on depositing with its residues, and no one foreign solid stays favoured, with over one atom a nm² of its foreign elements on the face, through all the doses (in unlimited growth, the precursor's) of the last cycle, or of most of the last ones where they swing. One usually is after some dose, so a real film may be impure. Growth doesn't count as self-limited where a longer dose of the precursor, or of a co-reactant with Al or Zn, was found to raise the deposit steeply, to several layers. All four functionals put every checked deposition from a halide, a carbonyl or RuO4 too far uphill, by about half of its enthalpy's mean size, so a lack of growth, or etching, may be false even where they agree. This model missed our pass mark against published processes (70% of each outcome right, and temperatures within 50 K, better than guessing their median and 75% in order). So did an earlier version, whose cases guided its changes. It ran at its own doses, on flat faces, and is fitted to no case, but wasn't built blind to any. Growth counted, self-limited or not, at any temperature that the paper tried, unless one foreign solid stayed favoured. The figures are rev-vdW-DF2's. Its new cases are too few for a pass. Of 6 processes that grew the metal, it grew it in 3, but all of those are just old cases with one more dose. In 6 that grew an oxide or a nitride, it grew no metal, but nothing else either. For 7 precursors, its temperatures of decomposition were a mean 219 K from the published ones (42% of the absolute temperature; +162 K with its sign), or 120 K (23%; +40 K) if their carbon can become graphite, against 85 K for guessing their median. Many of the published ones are only upper bounds, and one is disputed. On the old cases, which are no test of the changes, it grew the metal in 19 of the 24 that did (RPBE in 4, and rev-vdW-DF2 in 2 if every adsorbate crowds every other), and wrongly in 3 of the 11 that didn't. It was off by 78 K (16%; +58 K) in 18 lowest reported temperatures of growth, against 47 K for guessing, and by 267 K (50%; +255 K) in 8 of decomposition, or 126 K (24%; +37 K) with graphite, against 86 K. Temperatures outside 50 to 650 °C count as those ends, and without graphite 9 of the 15 precursors didn't decompose below 650 °C. Most of the processes that grew the metal burn the ligands of Ru, Rh or Ir, and none confirms the model's growth from a chloride, or of a silicide or an aluminide. The model also missed our pass mark on published processes for Co, Cu, Ni, Pt, W and four nitrides, with no silicide or aluminide among them. They were listed beforehand, but the model was then changed after runs on closely related cycles, and a few weren't calculated. In rev-vdW-DF2 it grew the metal in 13 of 15 that did (7 if every adsorbate crowds every other, and 4 in RPBE), though two of those were only a Cu precursor's own decomposition. The count stayed at 13 until more of nitrogen's steps were added, which made it 14, but that came after these results had been seen, so the gain is no test. It grew the metal in just 2 of 12 more that had been set aside as poorer tests. It grew a conducting nitride in 2 of 10 that did, and only from 450 °C. Of 28 that gave an oxide, another nitride or nothing, it wrongly grew the conductor in 11 (4 with that crowding), and nothing in 14. With O₂ or O₃ as the only co-reactant, all 12 processes of Co, Cu, Ni and W really gave oxides, but it gave the metal in 7. It was off by a mean 122 K (23% of the absolute temperature; +89 K with its sign) in 11 lowest reported temperatures of growth, most of all on the nitrides, against 79 K for guessing their median. In 11 temperatures of decomposition, many only bounds and none on Cu or Ni, it was off by 264 K (51%; +264 K), or 135 K (26%; +84 K) with graphite, against 66 K. Those figures count as 650 °C the 2 that didn't grow below that, and the 7 that didn't decompose (1 with graphite)."], "members": [{"member": "Ir(C2H4)2Cp", "note": "None up to 923 K in rev-vdW-DF2, optB88-vdW and RPBE. At 350 and 400 °C in r²SCAN+rVV10 the deposit's ratio of Si to Ir is over an eighth off 1, so some or all of it is another silicide or the metal, though it counts as IrSi. Any metal from the precursor by itself grows at this compound face's rates, though it would soon cover the face, so such growth may be false. The precursor's carbon has no sink in the model's main runs, so any that stays shuts the face, and limits the growth by assumption. A lack of deposition by the precursor alone, or a window's upper end, is therefore no sign that it's stable. In the other limit, if its carbon can also become graphite with no barrier, which may be too easy, the precursor alone first goes on depositing at 400 °C in rev-vdW-DF2. Only bare C atoms and chains become graphite, so any other fragments can jam the face, and delay that by over 100 K.", "r²SCAN+rVV10": 623.0}, {"member": "Ir(CH2CHCH2)(CO)3", "note": "None up to 923 K in rev-vdW-DF2, r²SCAN+rVV10, optB88-vdW and RPBE. Any metal from the precursor by itself grows at this compound face's rates, though it would soon cover the face, so such growth may be false. The precursor's carbon has no sink in the model's main runs, so any that stays shuts the face, and limits the growth by assumption. A lack of deposition by the precursor alone, or a window's upper end, is therefore no sign that it's stable. In the other limit, if its carbon can also become graphite with no barrier, which may be too easy, the precursor alone first goes on depositing at 225 °C in rev-vdW-DF2. Only bare C atoms and chains become graphite, so any other fragments can jam the face, and delay that by over 100 K."}, {"member": "Ir(CH2CHCH2)3", "note": "None up to 923 K in rev-vdW-DF2, r²SCAN+rVV10, optB88-vdW and RPBE. Any metal from the precursor by itself grows at this compound face's rates, though it would soon cover the face, so such growth may be false. The precursor's carbon has no sink in the model's main runs, so any that stays shuts the face, and limits the growth by assumption. A lack of deposition by the precursor alone, or a window's upper end, is therefore no sign that it's stable. In the other limit, if its carbon can also become graphite with no barrier, which may be too easy, the precursor alone first goes on depositing at 225 °C in rev-vdW-DF2. Only bare C atoms and chains become graphite, so any other fragments can jam the face, and delay that by over 100 K. Growth counts as self-limited at 225 °C in rev-vdW-DF2, though it's unlimited at a lower temperature. Only thresholds tell the two apart, so it may still rise in step with the dose."}, {"member": "Ir(EtCp)(cod)", "note": "None up to 923 K in rev-vdW-DF2, r²SCAN+rVV10, optB88-vdW and RPBE. The cycles already deposit from 723 K in rev-vdW-DF2 (solid C), 798 K in r²SCAN+rVV10 (solid SiC) and 748 K in optB88-vdW (solid C), and only the favouring of that solid keeps this from counting. How much of it would form wasn't calculated. Any metal from the precursor by itself grows at this compound face's rates, though it would soon cover the face, so such growth may be false. The precursor's carbon has no sink in the model's main runs, so any that stays shuts the face, and limits the growth by assumption. A lack of deposition by the precursor alone, or a window's upper end, is therefore no sign that it's stable. In the other limit, if its carbon can also become graphite with no barrier, which may be too easy, the precursor alone first goes on depositing at 500 °C in rev-vdW-DF2. Only bare C atoms and chains become graphite, so any other fragments can jam the face, and delay that by over 100 K."}, {"member": "Ir(Me-amd)(CO)2", "note": "None up to 923 K in rev-vdW-DF2, r²SCAN+rVV10, optB88-vdW and RPBE. In optB88-vdW it may lie at a temperature above 673 K whose equations couldn't be integrated. Any metal from the precursor by itself grows at this compound face's rates, though it would soon cover the face, so such growth may be false. As the precursor lands, a ligand already lets go of much of its hold on the metal, so its binding includes that, and its first barriers aren't those of the whole molecule. Whether a search finds such a form is partly chance, and can make similar precursors' binding differ by over 2 eV. The precursor's carbon has no sink in the model's main runs, so any that stays shuts the face, and limits the growth by assumption. A lack of deposition by the precursor alone, or a window's upper end, is therefore no sign that it's stable. In the other limit, if its carbon can also become graphite with no barrier, which may be too easy, the precursor alone first goes on depositing at 225 °C in rev-vdW-DF2. Only bare C atoms and chains become graphite, so any other fragments can jam the face, and delay that by over 100 K."}, {"member": "Ir(acac)(CO)2", "note": "None up to 923 K in rev-vdW-DF2, r²SCAN+rVV10, optB88-vdW and RPBE. Any metal from the precursor by itself grows at this compound face's rates, though it would soon cover the face, so such growth may be false. As the precursor lands, a ligand already lets go of much of its hold on the metal, so its binding includes that, and its first barriers aren't those of the whole molecule. Whether a search finds such a form is partly chance, and can make similar precursors' binding differ by over 2 eV. The precursor's carbon has no sink in the model's main runs, so any that stays shuts the face, and limits the growth by assumption. A lack of deposition by the precursor alone, or a window's upper end, is therefore no sign that it's stable. In the other limit, if its carbon can also become graphite with no barrier, which may be too easy, the precursor alone first goes on depositing at 550 °C in rev-vdW-DF2. Only bare C atoms and chains become graphite, so any other fragments can jam the face, and delay that by over 100 K. Near or below the simulated amounts of O*, DFT's layers rebuild the face or react, so their saturation is unsure, and a real face may go on reacting."}, {"member": "Ir(acac)3", "note": "None up to 923 K in rev-vdW-DF2, r²SCAN+rVV10, optB88-vdW and RPBE. Any metal from the precursor by itself grows at this compound face's rates, though it would soon cover the face, so such growth may be false. The precursor's carbon has no sink in the model's main runs, so any that stays shuts the face, and limits the growth by assumption. A lack of deposition by the precursor alone, or a window's upper end, is therefore no sign that it's stable. In the other limit, if its carbon can also become graphite with no barrier, which may be too easy, the precursor alone first goes on depositing at 250 °C in rev-vdW-DF2. Only bare C atoms and chains become graphite, so any other fragments can jam the face, and delay that by over 100 K."}, {"member": "IrCl(CO)3", "note": "None up to 923 K in rev-vdW-DF2, r²SCAN+rVV10, optB88-vdW and RPBE. Any metal from the precursor by itself grows at this compound face's rates, though it would soon cover the face, so such growth may be false. The precursor's carbon has no sink in the model's main runs, so any that stays shuts the face, and limits the growth by assumption. A lack of deposition by the precursor alone, or a window's upper end, is therefore no sign that it's stable. In the other limit, if its carbon can also become graphite with no barrier, which may be too easy, the precursor alone first goes on depositing at 325 °C in rev-vdW-DF2. Only bare C atoms and chains become graphite, so any other fragments can jam the face, and delay that by over 100 K. Near or below the simulated amounts of Cl*, DFT's layers rebuild the face or react, so their saturation is unsure, and a real face may go on reacting."}, {"member": "IrCl3", "note": "None up to 923 K in rev-vdW-DF2, r²SCAN+rVV10, optB88-vdW and RPBE. Any metal from the precursor by itself grows at this compound face's rates, though it would soon cover the face, so such growth may be false. In rev-vdW-DF2, if it is as volatile as IrI3, IrCl3's dose is over 10,000 times its vapour pressure at 50 to 600 °C, so it would probably just condense there. The model doesn't let it, so any growth there may be false. Near or below the simulated amounts of Cl*, DFT's layers rebuild the face or react, so their saturation is unsure, and a real face may go on reacting."}, {"member": "IrCp(CO)2", "note": "None up to 923 K in rev-vdW-DF2, optB88-vdW and RPBE. Any metal from the precursor by itself grows at this compound face's rates, though it would soon cover the face, so such growth may be false. As the precursor lands, a ligand already lets go of much of its hold on the metal, so its binding includes that, and its first barriers aren't those of the whole molecule. Whether a search finds such a form is partly chance, and can make similar precursors' binding differ by over 2 eV. The precursor's carbon has no sink in the model's main runs, so any that stays shuts the face, and limits the growth by assumption. A lack of deposition by the precursor alone, or a window's upper end, is therefore no sign that it's stable. In the other limit, if its carbon can also become graphite with no barrier, which may be too easy, the precursor alone first goes on depositing at 350 °C in rev-vdW-DF2. Only bare C atoms and chains become graphite, so any other fragments can jam the face, and delay that by over 100 K.", "r²SCAN+rVV10": 623.0}, {"member": "IrF6", "note": "None up to 923 K in rev-vdW-DF2, r²SCAN+rVV10, optB88-vdW and RPBE. Near or below the simulated amounts of F*, DFT's layers rebuild the face or react, so their saturation is unsure, and a real face may go on reacting."}, {"member": "IrH(PF3)4", "note": "None up to 923 K in rev-vdW-DF2 and RPBE. The cycles already deposit from 873 K in rev-vdW-DF2 (solid IrP2) and 623 K in optB88-vdW (solid IrP2), and only the favouring of that solid keeps this from counting. How much of it would form wasn't calculated. At 625 °C in r²SCAN+rVV10 the deposit's ratio of Si to Ir is over an eighth off 1, so some or all of it is another silicide or the metal, though it counts as IrSi. Any metal from the precursor by itself grows at this compound face's rates, though it would soon cover the face, so such growth may be false. Growth counts as self-limited at 625 to 650 °C in rev-vdW-DF2, though it's unlimited at a lower temperature. Only thresholds tell the two apart, so it may still rise in step with the dose. Near or below the simulated amounts of P*, DFT's layers rebuild the face or react, so their saturation is unsure, and a real face may go on reacting.", "r²SCAN+rVV10": 898.0, "optB88-vdW": 748.0}]}, {"quantity": "the lowest temperature at which the precursor by itself goes on depositing its metal, or a carbide, nitride, oxide or phosphide of it, in K", "methods_and_checks": ["Our own mean-field simulations of thermal ALD on one face of the film, every 25 °C from 50 to 650 °C, with rate constants from plane-wave DFT: rev-vdW-DF2's structures and vibrations, and each functional's single points. Doses are 10 Pa of the precursor for 2 s and 100 Pa of each co-reactant for 10 s. optB88-vdW is close kin to rev-vdW-DF2, and RPBE has no dispersion, which can give a molecule a false barrier to landing. The model has only the film's own surface and buries free carbon only where a quantity says so, so it can miss the decomposition that ends a real window. It assumes that by-products never return, so that an uphill cycle can run, that a dose of Si or B limits itself, and that just one layer of a compound film can react in a cycle, and mixes freely. It also assumes that H and a co-reactant's own species don't crowd the precursor's, though in DFT's layers they do. Many windows rest on that, so a note gives rev-vdW-DF2's value with shared crowding where it differs. Each cycle has its own list of steps, whose choice can change a carbon-bearing precursor's growth hundreds of times, and decide whether there is any. A full layer can jam, since a step's products need their whole size in it, which can give a false lack of growth. Growth can be very sensitive to those sizes: making one residue 7% smaller cut one cycle's a hundredfold, and giving fragments that differ only in H their own sizes, in place of one, moved some onsets by over 200 K, in several functionals alike. Growth counts as the film's where it's near its composition, the precursor doesn't go on depositing with its residues, and no one foreign solid stays favoured, with over one atom a nm² of its foreign elements on the face, through all the doses (in unlimited growth, the precursor's) of the last cycle, or of most of the last ones where they swing. One usually is after some dose, so a real film may be impure. Growth doesn't count as self-limited where a longer dose of the precursor, or of a co-reactant with Al or Zn, was found to raise the deposit steeply, to several layers. All four functionals put every checked deposition from a halide, a carbonyl or RuO4 too far uphill, by about half of its enthalpy's mean size, so a lack of growth, or etching, may be false even where they agree. This model missed our pass mark against published processes (70% of each outcome right, and temperatures within 50 K, better than guessing their median and 75% in order). So did an earlier version, whose cases guided its changes. It ran at its own doses, on flat faces, and is fitted to no case, but wasn't built blind to any. Growth counted, self-limited or not, at any temperature that the paper tried, unless one foreign solid stayed favoured. The figures are rev-vdW-DF2's. Its new cases are too few for a pass. Of 6 processes that grew the metal, it grew it in 3, but all of those are just old cases with one more dose. In 6 that grew an oxide or a nitride, it grew no metal, but nothing else either. For 7 precursors, its temperatures of decomposition were a mean 219 K from the published ones (42% of the absolute temperature; +162 K with its sign), or 120 K (23%; +40 K) if their carbon can become graphite, against 85 K for guessing their median. Many of the published ones are only upper bounds, and one is disputed. On the old cases, which are no test of the changes, it grew the metal in 19 of the 24 that did (RPBE in 4, and rev-vdW-DF2 in 2 if every adsorbate crowds every other), and wrongly in 3 of the 11 that didn't. It was off by 78 K (16%; +58 K) in 18 lowest reported temperatures of growth, against 47 K for guessing, and by 267 K (50%; +255 K) in 8 of decomposition, or 126 K (24%; +37 K) with graphite, against 86 K. Temperatures outside 50 to 650 °C count as those ends, and without graphite 9 of the 15 precursors didn't decompose below 650 °C. Most of the processes that grew the metal burn the ligands of Ru, Rh or Ir, and none confirms the model's growth from a chloride, or of a silicide or an aluminide. The model also missed our pass mark on published processes for Co, Cu, Ni, Pt, W and four nitrides, with no silicide or aluminide among them. They were listed beforehand, but the model was then changed after runs on closely related cycles, and a few weren't calculated. In rev-vdW-DF2 it grew the metal in 13 of 15 that did (7 if every adsorbate crowds every other, and 4 in RPBE), though two of those were only a Cu precursor's own decomposition. The count stayed at 13 until more of nitrogen's steps were added, which made it 14, but that came after these results had been seen, so the gain is no test. It grew the metal in just 2 of 12 more that had been set aside as poorer tests. It grew a conducting nitride in 2 of 10 that did, and only from 450 °C. Of 28 that gave an oxide, another nitride or nothing, it wrongly grew the conductor in 11 (4 with that crowding), and nothing in 14. With O₂ or O₃ as the only co-reactant, all 12 processes of Co, Cu, Ni and W really gave oxides, but it gave the metal in 7. It was off by a mean 122 K (23% of the absolute temperature; +89 K with its sign) in 11 lowest reported temperatures of growth, most of all on the nitrides, against 79 K for guessing their median. In 11 temperatures of decomposition, many only bounds and none on Cu or Ni, it was off by 264 K (51%; +264 K), or 135 K (26%; +84 K) with graphite, against 66 K. Those figures count as 650 °C the 2 that didn't grow below that, and the 7 that didn't decompose (1 with graphite)."], "members": [{"member": "Ir(C2H4)2Cp", "note": "No temperature can be given in RPBE. Any metal from the precursor by itself grows at this compound face's rates, though it would soon cover the face, so such growth may be false. The precursor's carbon has no sink in the model's main runs, so any that stays shuts the face, and limits the growth by assumption. A lack of deposition by the precursor alone, or a window's upper end, is therefore no sign that it's stable. In the other limit, if its carbon can also become graphite with no barrier, which may be too easy, the precursor alone first goes on depositing at 400 °C in rev-vdW-DF2. Only bare C atoms and chains become graphite, so any other fragments can jam the face, and delay that by over 100 K.", "rev-vdW-DF2": 723.0, "r²SCAN+rVV10": 748.0, "optB88-vdW": 698.0}, {"member": "Ir(CH2CHCH2)(CO)3", "note": "Any metal from the precursor by itself grows at this compound face's rates, though it would soon cover the face, so such growth may be false. The precursor's carbon has no sink in the model's main runs, so any that stays shuts the face, and limits the growth by assumption. A lack of deposition by the precursor alone, or a window's upper end, is therefore no sign that it's stable. In the other limit, if its carbon can also become graphite with no barrier, which may be too easy, the precursor alone first goes on depositing at 225 °C in rev-vdW-DF2. Only bare C atoms and chains become graphite, so any other fragments can jam the face, and delay that by over 100 K.", "rev-vdW-DF2": 498.0, "optB88-vdW": 498.0}, {"member": "Ir(CH2CHCH2)3", "note": "No temperature can be given in RPBE. Any metal from the precursor by itself grows at this compound face's rates, though it would soon cover the face, so such growth may be false. The precursor's carbon has no sink in the model's main runs, so any that stays shuts the face, and limits the growth by assumption. A lack of deposition by the precursor alone, or a window's upper end, is therefore no sign that it's stable. In the other limit, if its carbon can also become graphite with no barrier, which may be too easy, the precursor alone first goes on depositing at 225 °C in rev-vdW-DF2. Only bare C atoms and chains become graphite, so any other fragments can jam the face, and delay that by over 100 K.", "rev-vdW-DF2": 498.0}, {"member": "Ir(EtCp)(cod)", "note": "No temperature can be given in rev-vdW-DF2, r²SCAN+rVV10 and RPBE. Any metal from the precursor by itself grows at this compound face's rates, though it would soon cover the face, so such growth may be false. The precursor's carbon has no sink in the model's main runs, so any that stays shuts the face, and limits the growth by assumption. A lack of deposition by the precursor alone, or a window's upper end, is therefore no sign that it's stable. In the other limit, if its carbon can also become graphite with no barrier, which may be too easy, the precursor alone first goes on depositing at 500 °C in rev-vdW-DF2. Only bare C atoms and chains become graphite, so any other fragments can jam the face, and delay that by over 100 K.", "optB88-vdW": 798.0}, {"member": "Ir(Me-amd)(CO)2", "note": "Any metal from the precursor by itself grows at this compound face's rates, though it would soon cover the face, so such growth may be false. As the precursor lands, a ligand already lets go of much of its hold on the metal, so its binding includes that, and its first barriers aren't those of the whole molecule. Whether a search finds such a form is partly chance, and can make similar precursors' binding differ by over 2 eV. The precursor's carbon has no sink in the model's main runs, so any that stays shuts the face, and limits the growth by assumption. A lack of deposition by the precursor alone, or a window's upper end, is therefore no sign that it's stable. In the other limit, if its carbon can also become graphite with no barrier, which may be too easy, the precursor alone first goes on depositing at 225 °C in rev-vdW-DF2. Only bare C atoms and chains become graphite, so any other fragments can jam the face, and delay that by over 100 K.", "rev-vdW-DF2": 498.0, "r²SCAN+rVV10": 573.0, "optB88-vdW": 448.0, "RPBE": 448.0}, {"member": "Ir(acac)(CO)2", "note": "No temperature can be given in r²SCAN+rVV10, optB88-vdW and RPBE. With shared crowding, 873 K. Any metal from the precursor by itself grows at this compound face's rates, though it would soon cover the face, so such growth may be false. As the precursor lands, a ligand already lets go of much of its hold on the metal, so its binding includes that, and its first barriers aren't those of the whole molecule. Whether a search finds such a form is partly chance, and can make similar precursors' binding differ by over 2 eV. The precursor's carbon has no sink in the model's main runs, so any that stays shuts the face, and limits the growth by assumption. A lack of deposition by the precursor alone, or a window's upper end, is therefore no sign that it's stable. In the other limit, if its carbon can also become graphite with no barrier, which may be too easy, the precursor alone first goes on depositing at 550 °C in rev-vdW-DF2. Only bare C atoms and chains become graphite, so any other fragments can jam the face, and delay that by over 100 K. Near or below the simulated amounts of O*, DFT's layers rebuild the face or react, so their saturation is unsure, and a real face may go on reacting.", "rev-vdW-DF2": 823.0}, {"member": "Ir(acac)3", "note": "No temperature can be given in RPBE. Any metal from the precursor by itself grows at this compound face's rates, though it would soon cover the face, so such growth may be false. The precursor's carbon has no sink in the model's main runs, so any that stays shuts the face, and limits the growth by assumption. A lack of deposition by the precursor alone, or a window's upper end, is therefore no sign that it's stable. In the other limit, if its carbon can also become graphite with no barrier, which may be too easy, the precursor alone first goes on depositing at 250 °C in rev-vdW-DF2. Only bare C atoms and chains become graphite, so any other fragments can jam the face, and delay that by over 100 K.", "r²SCAN+rVV10": 598.0, "optB88-vdW": 623.0}, {"member": "IrCl(CO)3", "note": "Any metal from the precursor by itself grows at this compound face's rates, though it would soon cover the face, so such growth may be false. The precursor's carbon has no sink in the model's main runs, so any that stays shuts the face, and limits the growth by assumption. A lack of deposition by the precursor alone, or a window's upper end, is therefore no sign that it's stable. In the other limit, if its carbon can also become graphite with no barrier, which may be too easy, the precursor alone first goes on depositing at 325 °C in rev-vdW-DF2. Only bare C atoms and chains become graphite, so any other fragments can jam the face, and delay that by over 100 K. Near or below the simulated amounts of Cl*, DFT's layers rebuild the face or react, so their saturation is unsure, and a real face may go on reacting.", "rev-vdW-DF2": 598.0, "r²SCAN+rVV10": 623.0, "optB88-vdW": 623.0, "RPBE": 673.0}, {"member": "IrCl3", "note": "Any metal from the precursor by itself grows at this compound face's rates, though it would soon cover the face, so such growth may be false. In rev-vdW-DF2, if it is as volatile as IrI3, IrCl3's dose is over 10,000 times its vapour pressure at 50 to 600 °C, so it would probably just condense there. The model doesn't let it, so any growth there may be false. Near or below the simulated amounts of Cl*, DFT's layers rebuild the face or react, so their saturation is unsure, and a real face may go on reacting.", "rev-vdW-DF2": 448.0, "r²SCAN+rVV10": 473.0, "optB88-vdW": 473.0, "RPBE": 373.0}, {"member": "IrCp(CO)2", "note": "With shared crowding, 673 K. Any metal from the precursor by itself grows at this compound face's rates, though it would soon cover the face, so such growth may be false. As the precursor lands, a ligand already lets go of much of its hold on the metal, so its binding includes that, and its first barriers aren't those of the whole molecule. Whether a search finds such a form is partly chance, and can make similar precursors' binding differ by over 2 eV. The precursor's carbon has no sink in the model's main runs, so any that stays shuts the face, and limits the growth by assumption. A lack of deposition by the precursor alone, or a window's upper end, is therefore no sign that it's stable. In the other limit, if its carbon can also become graphite with no barrier, which may be too easy, the precursor alone first goes on depositing at 350 °C in rev-vdW-DF2. Only bare C atoms and chains become graphite, so any other fragments can jam the face, and delay that by over 100 K.", "rev-vdW-DF2": 648.0, "r²SCAN+rVV10": 723.0, "optB88-vdW": 648.0, "RPBE": 698.0}, {"member": "IrF6", "note": "None up to 923 K in rev-vdW-DF2, r²SCAN+rVV10, optB88-vdW and RPBE. Near or below the simulated amounts of F*, DFT's layers rebuild the face or react, so their saturation is unsure, and a real face may go on reacting."}, {"member": "IrH(PF3)4", "note": "None up to 923 K in RPBE. With shared crowding, 873 K. Any metal from the precursor by itself grows at this compound face's rates, though it would soon cover the face, so such growth may be false. Near or below the simulated amounts of P*, DFT's layers rebuild the face or react, so their saturation is unsure, and a real face may go on reacting.", "rev-vdW-DF2": 898.0, "r²SCAN+rVV10": 923.0, "optB88-vdW": 873.0}]}, {"quantity": "the lowest temperature at which one dose of the precursor by itself leaves a C atom a nm² in broken ligands, in K", "methods_and_checks": ["Our own mean-field simulations of thermal ALD on one face of the film, every 25 °C from 50 to 650 °C, with rate constants from plane-wave DFT: rev-vdW-DF2's structures and vibrations, and each functional's single points. Doses are 10 Pa of the precursor for 2 s and 100 Pa of each co-reactant for 10 s. optB88-vdW is close kin to rev-vdW-DF2, and RPBE has no dispersion, which can give a molecule a false barrier to landing. The model has only the film's own surface and buries free carbon only where a quantity says so, so it can miss the decomposition that ends a real window. It assumes that by-products never return, so that an uphill cycle can run, that a dose of Si or B limits itself, and that just one layer of a compound film can react in a cycle, and mixes freely. It also assumes that H and a co-reactant's own species don't crowd the precursor's, though in DFT's layers they do. Many windows rest on that, so a note gives rev-vdW-DF2's value with shared crowding where it differs. Each cycle has its own list of steps, whose choice can change a carbon-bearing precursor's growth hundreds of times, and decide whether there is any. A full layer can jam, since a step's products need their whole size in it, which can give a false lack of growth. Growth can be very sensitive to those sizes: making one residue 7% smaller cut one cycle's a hundredfold, and giving fragments that differ only in H their own sizes, in place of one, moved some onsets by over 200 K, in several functionals alike. Growth counts as the film's where it's near its composition, the precursor doesn't go on depositing with its residues, and no one foreign solid stays favoured, with over one atom a nm² of its foreign elements on the face, through all the doses (in unlimited growth, the precursor's) of the last cycle, or of most of the last ones where they swing. One usually is after some dose, so a real film may be impure. Growth doesn't count as self-limited where a longer dose of the precursor, or of a co-reactant with Al or Zn, was found to raise the deposit steeply, to several layers. All four functionals put every checked deposition from a halide, a carbonyl or RuO4 too far uphill, by about half of its enthalpy's mean size, so a lack of growth, or etching, may be false even where they agree. This model missed our pass mark against published processes (70% of each outcome right, and temperatures within 50 K, better than guessing their median and 75% in order). So did an earlier version, whose cases guided its changes. It ran at its own doses, on flat faces, and is fitted to no case, but wasn't built blind to any. Growth counted, self-limited or not, at any temperature that the paper tried, unless one foreign solid stayed favoured. The figures are rev-vdW-DF2's. Its new cases are too few for a pass. Of 6 processes that grew the metal, it grew it in 3, but all of those are just old cases with one more dose. In 6 that grew an oxide or a nitride, it grew no metal, but nothing else either. For 7 precursors, its temperatures of decomposition were a mean 219 K from the published ones (42% of the absolute temperature; +162 K with its sign), or 120 K (23%; +40 K) if their carbon can become graphite, against 85 K for guessing their median. Many of the published ones are only upper bounds, and one is disputed. On the old cases, which are no test of the changes, it grew the metal in 19 of the 24 that did (RPBE in 4, and rev-vdW-DF2 in 2 if every adsorbate crowds every other), and wrongly in 3 of the 11 that didn't. It was off by 78 K (16%; +58 K) in 18 lowest reported temperatures of growth, against 47 K for guessing, and by 267 K (50%; +255 K) in 8 of decomposition, or 126 K (24%; +37 K) with graphite, against 86 K. Temperatures outside 50 to 650 °C count as those ends, and without graphite 9 of the 15 precursors didn't decompose below 650 °C. Most of the processes that grew the metal burn the ligands of Ru, Rh or Ir, and none confirms the model's growth from a chloride, or of a silicide or an aluminide. The model also missed our pass mark on published processes for Co, Cu, Ni, Pt, W and four nitrides, with no silicide or aluminide among them. They were listed beforehand, but the model was then changed after runs on closely related cycles, and a few weren't calculated. In rev-vdW-DF2 it grew the metal in 13 of 15 that did (7 if every adsorbate crowds every other, and 4 in RPBE), though two of those were only a Cu precursor's own decomposition. The count stayed at 13 until more of nitrogen's steps were added, which made it 14, but that came after these results had been seen, so the gain is no test. It grew the metal in just 2 of 12 more that had been set aside as poorer tests. It grew a conducting nitride in 2 of 10 that did, and only from 450 °C. Of 28 that gave an oxide, another nitride or nothing, it wrongly grew the conductor in 11 (4 with that crowding), and nothing in 14. With O₂ or O₃ as the only co-reactant, all 12 processes of Co, Cu, Ni and W really gave oxides, but it gave the metal in 7. It was off by a mean 122 K (23% of the absolute temperature; +89 K with its sign) in 11 lowest reported temperatures of growth, most of all on the nitrides, against 79 K for guessing their median. In 11 temperatures of decomposition, many only bounds and none on Cu or Ni, it was off by 264 K (51%; +264 K), or 135 K (26%; +84 K) with graphite, against 66 K. Those figures count as 650 °C the 2 that didn't grow below that, and the 7 that didn't decompose (1 with graphite)."], "members": [{"member": "Ir(C2H4)2Cp", "note": "None up to 923 K in RPBE. Perhaps lower in r²SCAN+rVV10. Any metal from the precursor by itself grows at this compound face's rates, though it would soon cover the face, so such growth may be false. The precursor's carbon has no sink in the model's main runs, so any that stays shuts the face, and limits the growth by assumption. A lack of deposition by the precursor alone, or a window's upper end, is therefore no sign that it's stable. In the other limit, if its carbon can also become graphite with no barrier, which may be too easy, the precursor alone first goes on depositing at 400 °C in rev-vdW-DF2. Only bare C atoms and chains become graphite, so any other fragments can jam the face, and delay that by over 100 K.", "r²SCAN+rVV10": 323.0, "optB88-vdW": 498.0}, {"member": "Ir(CH2CHCH2)(CO)3", "note": "Perhaps lower in rev-vdW-DF2, r²SCAN+rVV10, optB88-vdW and RPBE. Any metal from the precursor by itself grows at this compound face's rates, though it would soon cover the face, so such growth may be false. The precursor's carbon has no sink in the model's main runs, so any that stays shuts the face, and limits the growth by assumption. A lack of deposition by the precursor alone, or a window's upper end, is therefore no sign that it's stable. In the other limit, if its carbon can also become graphite with no barrier, which may be too easy, the precursor alone first goes on depositing at 225 °C in rev-vdW-DF2. Only bare C atoms and chains become graphite, so any other fragments can jam the face, and delay that by over 100 K.", "rev-vdW-DF2": 323.0, "r²SCAN+rVV10": 323.0, "optB88-vdW": 323.0, "RPBE": 323.0}, {"member": "Ir(CH2CHCH2)3", "note": "None up to 923 K in RPBE. Perhaps lower in rev-vdW-DF2, r²SCAN+rVV10 and optB88-vdW. With shared crowding, 348 K. Any metal from the precursor by itself grows at this compound face's rates, though it would soon cover the face, so such growth may be false. The precursor's carbon has no sink in the model's main runs, so any that stays shuts the face, and limits the growth by assumption. A lack of deposition by the precursor alone, or a window's upper end, is therefore no sign that it's stable. In the other limit, if its carbon can also become graphite with no barrier, which may be too easy, the precursor alone first goes on depositing at 225 °C in rev-vdW-DF2. Only bare C atoms and chains become graphite, so any other fragments can jam the face, and delay that by over 100 K.", "rev-vdW-DF2": 323.0, "r²SCAN+rVV10": 323.0, "optB88-vdW": 323.0}, {"member": "Ir(EtCp)(cod)", "note": "None up to 923 K in RPBE. Perhaps lower in rev-vdW-DF2, r²SCAN+rVV10 and optB88-vdW. Any metal from the precursor by itself grows at this compound face's rates, though it would soon cover the face, so such growth may be false. The precursor's carbon has no sink in the model's main runs, so any that stays shuts the face, and limits the growth by assumption. A lack of deposition by the precursor alone, or a window's upper end, is therefore no sign that it's stable. In the other limit, if its carbon can also become graphite with no barrier, which may be too easy, the precursor alone first goes on depositing at 500 °C in rev-vdW-DF2. Only bare C atoms and chains become graphite, so any other fragments can jam the face, and delay that by over 100 K.", "rev-vdW-DF2": 323.0, "r²SCAN+rVV10": 323.0, "optB88-vdW": 323.0}, {"member": "Ir(Me-amd)(CO)2", "note": "Perhaps lower in rev-vdW-DF2, r²SCAN+rVV10 and optB88-vdW. Any metal from the precursor by itself grows at this compound face's rates, though it would soon cover the face, so such growth may be false. As the precursor lands, a ligand already lets go of much of its hold on the metal, so its binding includes that, and its first barriers aren't those of the whole molecule. Whether a search finds such a form is partly chance, and can make similar precursors' binding differ by over 2 eV. The precursor's carbon has no sink in the model's main runs, so any that stays shuts the face, and limits the growth by assumption. A lack of deposition by the precursor alone, or a window's upper end, is therefore no sign that it's stable. In the other limit, if its carbon can also become graphite with no barrier, which may be too easy, the precursor alone first goes on depositing at 225 °C in rev-vdW-DF2. Only bare C atoms and chains become graphite, so any other fragments can jam the face, and delay that by over 100 K.", "rev-vdW-DF2": 323.0, "r²SCAN+rVV10": 323.0, "optB88-vdW": 323.0, "RPBE": 373.0}, {"member": "Ir(acac)(CO)2", "note": "Perhaps lower in rev-vdW-DF2, r²SCAN+rVV10, optB88-vdW and RPBE. Any metal from the precursor by itself grows at this compound face's rates, though it would soon cover the face, so such growth may be false. As the precursor lands, a ligand already lets go of much of its hold on the metal, so its binding includes that, and its first barriers aren't those of the whole molecule. Whether a search finds such a form is partly chance, and can make similar precursors' binding differ by over 2 eV. The precursor's carbon has no sink in the model's main runs, so any that stays shuts the face, and limits the growth by assumption. A lack of deposition by the precursor alone, or a window's upper end, is therefore no sign that it's stable. In the other limit, if its carbon can also become graphite with no barrier, which may be too easy, the precursor alone first goes on depositing at 550 °C in rev-vdW-DF2. Only bare C atoms and chains become graphite, so any other fragments can jam the face, and delay that by over 100 K. Near or below the simulated amounts of O*, DFT's layers rebuild the face or react, so their saturation is unsure, and a real face may go on reacting.", "rev-vdW-DF2": 323.0, "r²SCAN+rVV10": 323.0, "optB88-vdW": 323.0, "RPBE": 323.0}, {"member": "Ir(acac)3", "note": "None up to 923 K in RPBE. Any metal from the precursor by itself grows at this compound face's rates, though it would soon cover the face, so such growth may be false. The precursor's carbon has no sink in the model's main runs, so any that stays shuts the face, and limits the growth by assumption. A lack of deposition by the precursor alone, or a window's upper end, is therefore no sign that it's stable. In the other limit, if its carbon can also become graphite with no barrier, which may be too easy, the precursor alone first goes on depositing at 250 °C in rev-vdW-DF2. Only bare C atoms and chains become graphite, so any other fragments can jam the face, and delay that by over 100 K.", "rev-vdW-DF2": 373.0, "r²SCAN+rVV10": 348.0, "optB88-vdW": 423.0}, {"member": "IrCl(CO)3", "note": "None up to 923 K in rev-vdW-DF2, r²SCAN+rVV10, optB88-vdW and RPBE. Any metal from the precursor by itself grows at this compound face's rates, though it would soon cover the face, so such growth may be false. The precursor's carbon has no sink in the model's main runs, so any that stays shuts the face, and limits the growth by assumption. A lack of deposition by the precursor alone, or a window's upper end, is therefore no sign that it's stable. In the other limit, if its carbon can also become graphite with no barrier, which may be too easy, the precursor alone first goes on depositing at 325 °C in rev-vdW-DF2. Only bare C atoms and chains become graphite, so any other fragments can jam the face, and delay that by over 100 K. Near or below the simulated amounts of Cl*, DFT's layers rebuild the face or react, so their saturation is unsure, and a real face may go on reacting."}, {"member": "IrCp(CO)2", "note": "Perhaps lower in rev-vdW-DF2, r²SCAN+rVV10 and optB88-vdW. With shared crowding, 473 K. Any metal from the precursor by itself grows at this compound face's rates, though it would soon cover the face, so such growth may be false. As the precursor lands, a ligand already lets go of much of its hold on the metal, so its binding includes that, and its first barriers aren't those of the whole molecule. Whether a search finds such a form is partly chance, and can make similar precursors' binding differ by over 2 eV. The precursor's carbon has no sink in the model's main runs, so any that stays shuts the face, and limits the growth by assumption. A lack of deposition by the precursor alone, or a window's upper end, is therefore no sign that it's stable. In the other limit, if its carbon can also become graphite with no barrier, which may be too easy, the precursor alone first goes on depositing at 350 °C in rev-vdW-DF2. Only bare C atoms and chains become graphite, so any other fragments can jam the face, and delay that by over 100 K.", "rev-vdW-DF2": 323.0, "r²SCAN+rVV10": 323.0, "optB88-vdW": 323.0, "RPBE": 348.0}]}, {"quantity": "the lowest temperature at which the precursor by itself goes on depositing if its carbon can also become graphite with no barrier, in K", "methods_and_checks": ["Our own mean-field simulations of thermal ALD on one face of the film, every 25 °C from 50 to 650 °C, with rate constants from plane-wave DFT: rev-vdW-DF2's structures and vibrations, and each functional's single points. Doses are 10 Pa of the precursor for 2 s and 100 Pa of each co-reactant for 10 s. optB88-vdW is close kin to rev-vdW-DF2, and RPBE has no dispersion, which can give a molecule a false barrier to landing. The model has only the film's own surface and buries free carbon only where a quantity says so, so it can miss the decomposition that ends a real window. It assumes that by-products never return, so that an uphill cycle can run, that a dose of Si or B limits itself, and that just one layer of a compound film can react in a cycle, and mixes freely. It also assumes that H and a co-reactant's own species don't crowd the precursor's, though in DFT's layers they do. Many windows rest on that, so a note gives rev-vdW-DF2's value with shared crowding where it differs. Each cycle has its own list of steps, whose choice can change a carbon-bearing precursor's growth hundreds of times, and decide whether there is any. A full layer can jam, since a step's products need their whole size in it, which can give a false lack of growth. Growth can be very sensitive to those sizes: making one residue 7% smaller cut one cycle's a hundredfold, and giving fragments that differ only in H their own sizes, in place of one, moved some onsets by over 200 K, in several functionals alike. Growth counts as the film's where it's near its composition, the precursor doesn't go on depositing with its residues, and no one foreign solid stays favoured, with over one atom a nm² of its foreign elements on the face, through all the doses (in unlimited growth, the precursor's) of the last cycle, or of most of the last ones where they swing. One usually is after some dose, so a real film may be impure. Growth doesn't count as self-limited where a longer dose of the precursor, or of a co-reactant with Al or Zn, was found to raise the deposit steeply, to several layers. All four functionals put every checked deposition from a halide, a carbonyl or RuO4 too far uphill, by about half of its enthalpy's mean size, so a lack of growth, or etching, may be false even where they agree. This model missed our pass mark against published processes (70% of each outcome right, and temperatures within 50 K, better than guessing their median and 75% in order). So did an earlier version, whose cases guided its changes. It ran at its own doses, on flat faces, and is fitted to no case, but wasn't built blind to any. Growth counted, self-limited or not, at any temperature that the paper tried, unless one foreign solid stayed favoured. The figures are rev-vdW-DF2's. Its new cases are too few for a pass. Of 6 processes that grew the metal, it grew it in 3, but all of those are just old cases with one more dose. In 6 that grew an oxide or a nitride, it grew no metal, but nothing else either. For 7 precursors, its temperatures of decomposition were a mean 219 K from the published ones (42% of the absolute temperature; +162 K with its sign), or 120 K (23%; +40 K) if their carbon can become graphite, against 85 K for guessing their median. Many of the published ones are only upper bounds, and one is disputed. On the old cases, which are no test of the changes, it grew the metal in 19 of the 24 that did (RPBE in 4, and rev-vdW-DF2 in 2 if every adsorbate crowds every other), and wrongly in 3 of the 11 that didn't. It was off by 78 K (16%; +58 K) in 18 lowest reported temperatures of growth, against 47 K for guessing, and by 267 K (50%; +255 K) in 8 of decomposition, or 126 K (24%; +37 K) with graphite, against 86 K. Temperatures outside 50 to 650 °C count as those ends, and without graphite 9 of the 15 precursors didn't decompose below 650 °C. Most of the processes that grew the metal burn the ligands of Ru, Rh or Ir, and none confirms the model's growth from a chloride, or of a silicide or an aluminide. The model also missed our pass mark on published processes for Co, Cu, Ni, Pt, W and four nitrides, with no silicide or aluminide among them. They were listed beforehand, but the model was then changed after runs on closely related cycles, and a few weren't calculated. In rev-vdW-DF2 it grew the metal in 13 of 15 that did (7 if every adsorbate crowds every other, and 4 in RPBE), though two of those were only a Cu precursor's own decomposition. The count stayed at 13 until more of nitrogen's steps were added, which made it 14, but that came after these results had been seen, so the gain is no test. It grew the metal in just 2 of 12 more that had been set aside as poorer tests. It grew a conducting nitride in 2 of 10 that did, and only from 450 °C. Of 28 that gave an oxide, another nitride or nothing, it wrongly grew the conductor in 11 (4 with that crowding), and nothing in 14. With O₂ or O₃ as the only co-reactant, all 12 processes of Co, Cu, Ni and W really gave oxides, but it gave the metal in 7. It was off by a mean 122 K (23% of the absolute temperature; +89 K with its sign) in 11 lowest reported temperatures of growth, most of all on the nitrides, against 79 K for guessing their median. In 11 temperatures of decomposition, many only bounds and none on Cu or Ni, it was off by 264 K (51%; +264 K), or 135 K (26%; +84 K) with graphite, against 66 K. Those figures count as 650 °C the 2 that didn't grow below that, and the 7 that didn't decompose (1 with graphite)."], "members": [{"member": "Ir(C2H4)2Cp", "note": "No temperature can be given in RPBE. Any metal from the precursor by itself grows at this compound face's rates, though it would soon cover the face, so such growth may be false. The precursor's carbon has no sink in the model's main runs, so any that stays shuts the face, and limits the growth by assumption. A lack of deposition by the precursor alone, or a window's upper end, is therefore no sign that it's stable. In the other limit, if its carbon can also become graphite with no barrier, which may be too easy, the precursor alone first goes on depositing at 400 °C in rev-vdW-DF2. Only bare C atoms and chains become graphite, so any other fragments can jam the face, and delay that by over 100 K.", "rev-vdW-DF2": 673.0, "r²SCAN+rVV10": 723.0, "optB88-vdW": 673.0}, {"member": "Ir(CH2CHCH2)(CO)3", "note": "Any metal from the precursor by itself grows at this compound face's rates, though it would soon cover the face, so such growth may be false. The precursor's carbon has no sink in the model's main runs, so any that stays shuts the face, and limits the growth by assumption. A lack of deposition by the precursor alone, or a window's upper end, is therefore no sign that it's stable. In the other limit, if its carbon can also become graphite with no barrier, which may be too easy, the precursor alone first goes on depositing at 225 °C in rev-vdW-DF2. Only bare C atoms and chains become graphite, so any other fragments can jam the face, and delay that by over 100 K.", "rev-vdW-DF2": 498.0, "optB88-vdW": 498.0}, {"member": "Ir(CH2CHCH2)3", "note": "No temperature can be given in RPBE. Any metal from the precursor by itself grows at this compound face's rates, though it would soon cover the face, so such growth may be false. The precursor's carbon has no sink in the model's main runs, so any that stays shuts the face, and limits the growth by assumption. A lack of deposition by the precursor alone, or a window's upper end, is therefore no sign that it's stable. In the other limit, if its carbon can also become graphite with no barrier, which may be too easy, the precursor alone first goes on depositing at 225 °C in rev-vdW-DF2. Only bare C atoms and chains become graphite, so any other fragments can jam the face, and delay that by over 100 K.", "rev-vdW-DF2": 498.0}, {"member": "Ir(EtCp)(cod)", "note": "No temperature can be given in RPBE. Any metal from the precursor by itself grows at this compound face's rates, though it would soon cover the face, so such growth may be false. The precursor's carbon has no sink in the model's main runs, so any that stays shuts the face, and limits the growth by assumption. A lack of deposition by the precursor alone, or a window's upper end, is therefore no sign that it's stable. In the other limit, if its carbon can also become graphite with no barrier, which may be too easy, the precursor alone first goes on depositing at 500 °C in rev-vdW-DF2. Only bare C atoms and chains become graphite, so any other fragments can jam the face, and delay that by over 100 K.", "rev-vdW-DF2": 773.0, "r²SCAN+rVV10": 798.0, "optB88-vdW": 773.0}, {"member": "Ir(Me-amd)(CO)2", "note": "Any metal from the precursor by itself grows at this compound face's rates, though it would soon cover the face, so such growth may be false. As the precursor lands, a ligand already lets go of much of its hold on the metal, so its binding includes that, and its first barriers aren't those of the whole molecule. Whether a search finds such a form is partly chance, and can make similar precursors' binding differ by over 2 eV. The precursor's carbon has no sink in the model's main runs, so any that stays shuts the face, and limits the growth by assumption. A lack of deposition by the precursor alone, or a window's upper end, is therefore no sign that it's stable. In the other limit, if its carbon can also become graphite with no barrier, which may be too easy, the precursor alone first goes on depositing at 225 °C in rev-vdW-DF2. Only bare C atoms and chains become graphite, so any other fragments can jam the face, and delay that by over 100 K.", "rev-vdW-DF2": 498.0, "r²SCAN+rVV10": 573.0, "optB88-vdW": 448.0, "RPBE": 448.0}, {"member": "Ir(acac)(CO)2", "note": "No temperature can be given in r²SCAN+rVV10, optB88-vdW and RPBE. With shared crowding, 873 K. Any metal from the precursor by itself grows at this compound face's rates, though it would soon cover the face, so such growth may be false. As the precursor lands, a ligand already lets go of much of its hold on the metal, so its binding includes that, and its first barriers aren't those of the whole molecule. Whether a search finds such a form is partly chance, and can make similar precursors' binding differ by over 2 eV. The precursor's carbon has no sink in the model's main runs, so any that stays shuts the face, and limits the growth by assumption. A lack of deposition by the precursor alone, or a window's upper end, is therefore no sign that it's stable. In the other limit, if its carbon can also become graphite with no barrier, which may be too easy, the precursor alone first goes on depositing at 550 °C in rev-vdW-DF2. Only bare C atoms and chains become graphite, so any other fragments can jam the face, and delay that by over 100 K. Near or below the simulated amounts of O*, DFT's layers rebuild the face or react, so their saturation is unsure, and a real face may go on reacting.", "rev-vdW-DF2": 823.0}, {"member": "Ir(acac)3", "note": "No temperature can be given in RPBE. Any metal from the precursor by itself grows at this compound face's rates, though it would soon cover the face, so such growth may be false. The precursor's carbon has no sink in the model's main runs, so any that stays shuts the face, and limits the growth by assumption. A lack of deposition by the precursor alone, or a window's upper end, is therefore no sign that it's stable. In the other limit, if its carbon can also become graphite with no barrier, which may be too easy, the precursor alone first goes on depositing at 250 °C in rev-vdW-DF2. Only bare C atoms and chains become graphite, so any other fragments can jam the face, and delay that by over 100 K.", "r²SCAN+rVV10": 598.0, "optB88-vdW": 623.0}, {"member": "IrCl(CO)3", "note": "Any metal from the precursor by itself grows at this compound face's rates, though it would soon cover the face, so such growth may be false. The precursor's carbon has no sink in the model's main runs, so any that stays shuts the face, and limits the growth by assumption. A lack of deposition by the precursor alone, or a window's upper end, is therefore no sign that it's stable. In the other limit, if its carbon can also become graphite with no barrier, which may be too easy, the precursor alone first goes on depositing at 325 °C in rev-vdW-DF2. Only bare C atoms and chains become graphite, so any other fragments can jam the face, and delay that by over 100 K. Near or below the simulated amounts of Cl*, DFT's layers rebuild the face or react, so their saturation is unsure, and a real face may go on reacting.", "rev-vdW-DF2": 598.0, "r²SCAN+rVV10": 623.0, "optB88-vdW": 623.0, "RPBE": 673.0}, {"member": "IrCp(CO)2", "note": "With shared crowding, 648 K. Any metal from the precursor by itself grows at this compound face's rates, though it would soon cover the face, so such growth may be false. As the precursor lands, a ligand already lets go of much of its hold on the metal, so its binding includes that, and its first barriers aren't those of the whole molecule. Whether a search finds such a form is partly chance, and can make similar precursors' binding differ by over 2 eV. The precursor's carbon has no sink in the model's main runs, so any that stays shuts the face, and limits the growth by assumption. A lack of deposition by the precursor alone, or a window's upper end, is therefore no sign that it's stable. In the other limit, if its carbon can also become graphite with no barrier, which may be too easy, the precursor alone first goes on depositing at 350 °C in rev-vdW-DF2. Only bare C atoms and chains become graphite, so any other fragments can jam the face, and delay that by over 100 K.", "rev-vdW-DF2": 623.0, "r²SCAN+rVV10": 673.0, "optB88-vdW": 623.0, "RPBE": 723.0}]}, {"quantity": "the width of the film's window of self-limited growth up to 400 °C, in K (25 for each temperature in it)", "methods_and_checks": ["Our own mean-field simulations of thermal ALD on one face of the film, every 25 °C from 50 to 650 °C, with rate constants from plane-wave DFT: rev-vdW-DF2's structures and vibrations, and each functional's single points. Doses are 10 Pa of the precursor for 2 s and 100 Pa of each co-reactant for 10 s. optB88-vdW is close kin to rev-vdW-DF2, and RPBE has no dispersion, which can give a molecule a false barrier to landing. The model has only the film's own surface and buries free carbon only where a quantity says so, so it can miss the decomposition that ends a real window. It assumes that by-products never return, so that an uphill cycle can run, that a dose of Si or B limits itself, and that just one layer of a compound film can react in a cycle, and mixes freely. It also assumes that H and a co-reactant's own species don't crowd the precursor's, though in DFT's layers they do. Many windows rest on that, so a note gives rev-vdW-DF2's value with shared crowding where it differs. Each cycle has its own list of steps, whose choice can change a carbon-bearing precursor's growth hundreds of times, and decide whether there is any. A full layer can jam, since a step's products need their whole size in it, which can give a false lack of growth. Growth can be very sensitive to those sizes: making one residue 7% smaller cut one cycle's a hundredfold, and giving fragments that differ only in H their own sizes, in place of one, moved some onsets by over 200 K, in several functionals alike. Growth counts as the film's where it's near its composition, the precursor doesn't go on depositing with its residues, and no one foreign solid stays favoured, with over one atom a nm² of its foreign elements on the face, through all the doses (in unlimited growth, the precursor's) of the last cycle, or of most of the last ones where they swing. One usually is after some dose, so a real film may be impure. Growth doesn't count as self-limited where a longer dose of the precursor, or of a co-reactant with Al or Zn, was found to raise the deposit steeply, to several layers. All four functionals put every checked deposition from a halide, a carbonyl or RuO4 too far uphill, by about half of its enthalpy's mean size, so a lack of growth, or etching, may be false even where they agree. This model missed our pass mark against published processes (70% of each outcome right, and temperatures within 50 K, better than guessing their median and 75% in order). So did an earlier version, whose cases guided its changes. It ran at its own doses, on flat faces, and is fitted to no case, but wasn't built blind to any. Growth counted, self-limited or not, at any temperature that the paper tried, unless one foreign solid stayed favoured. The figures are rev-vdW-DF2's. Its new cases are too few for a pass. Of 6 processes that grew the metal, it grew it in 3, but all of those are just old cases with one more dose. In 6 that grew an oxide or a nitride, it grew no metal, but nothing else either. For 7 precursors, its temperatures of decomposition were a mean 219 K from the published ones (42% of the absolute temperature; +162 K with its sign), or 120 K (23%; +40 K) if their carbon can become graphite, against 85 K for guessing their median. Many of the published ones are only upper bounds, and one is disputed. On the old cases, which are no test of the changes, it grew the metal in 19 of the 24 that did (RPBE in 4, and rev-vdW-DF2 in 2 if every adsorbate crowds every other), and wrongly in 3 of the 11 that didn't. It was off by 78 K (16%; +58 K) in 18 lowest reported temperatures of growth, against 47 K for guessing, and by 267 K (50%; +255 K) in 8 of decomposition, or 126 K (24%; +37 K) with graphite, against 86 K. Temperatures outside 50 to 650 °C count as those ends, and without graphite 9 of the 15 precursors didn't decompose below 650 °C. Most of the processes that grew the metal burn the ligands of Ru, Rh or Ir, and none confirms the model's growth from a chloride, or of a silicide or an aluminide. The model also missed our pass mark on published processes for Co, Cu, Ni, Pt, W and four nitrides, with no silicide or aluminide among them. They were listed beforehand, but the model was then changed after runs on closely related cycles, and a few weren't calculated. In rev-vdW-DF2 it grew the metal in 13 of 15 that did (7 if every adsorbate crowds every other, and 4 in RPBE), though two of those were only a Cu precursor's own decomposition. The count stayed at 13 until more of nitrogen's steps were added, which made it 14, but that came after these results had been seen, so the gain is no test. It grew the metal in just 2 of 12 more that had been set aside as poorer tests. It grew a conducting nitride in 2 of 10 that did, and only from 450 °C. Of 28 that gave an oxide, another nitride or nothing, it wrongly grew the conductor in 11 (4 with that crowding), and nothing in 14. With O₂ or O₃ as the only co-reactant, all 12 processes of Co, Cu, Ni and W really gave oxides, but it gave the metal in 7. It was off by a mean 122 K (23% of the absolute temperature; +89 K with its sign) in 11 lowest reported temperatures of growth, most of all on the nitrides, against 79 K for guessing their median. In 11 temperatures of decomposition, many only bounds and none on Cu or Ni, it was off by 264 K (51%; +264 K), or 135 K (26%; +84 K) with graphite, against 66 K. Those figures count as 650 °C the 2 that didn't grow below that, and the 7 that didn't decompose (1 with graphite)."], "members": [{"member": "Ir(C2H4)2Cp", "note": "At 350 and 400 °C in r²SCAN+rVV10 the deposit's ratio of Si to Ir is over an eighth off 1, so some or all of it is another silicide or the metal, though it counts as IrSi. Any metal from the precursor by itself grows at this compound face's rates, though it would soon cover the face, so such growth may be false. The precursor's carbon has no sink in the model's main runs, so any that stays shuts the face, and limits the growth by assumption. A lack of deposition by the precursor alone, or a window's upper end, is therefore no sign that it's stable. In the other limit, if its carbon can also become graphite with no barrier, which may be too easy, the precursor alone first goes on depositing at 400 °C in rev-vdW-DF2. Only bare C atoms and chains become graphite, so any other fragments can jam the face, and delay that by over 100 K.", "rev-vdW-DF2": 0.0, "r²SCAN+rVV10": 75.0, "optB88-vdW": 0.0, "RPBE": 0.0}, {"member": "Ir(CH2CHCH2)(CO)3", "note": "Any metal from the precursor by itself grows at this compound face's rates, though it would soon cover the face, so such growth may be false. The precursor's carbon has no sink in the model's main runs, so any that stays shuts the face, and limits the growth by assumption. A lack of deposition by the precursor alone, or a window's upper end, is therefore no sign that it's stable. In the other limit, if its carbon can also become graphite with no barrier, which may be too easy, the precursor alone first goes on depositing at 225 °C in rev-vdW-DF2. Only bare C atoms and chains become graphite, so any other fragments can jam the face, and delay that by over 100 K.", "rev-vdW-DF2": 0.0, "r²SCAN+rVV10": 0.0, "optB88-vdW": 0.0, "RPBE": 0.0}, {"member": "Ir(CH2CHCH2)3", "note": "Any metal from the precursor by itself grows at this compound face's rates, though it would soon cover the face, so such growth may be false. The precursor's carbon has no sink in the model's main runs, so any that stays shuts the face, and limits the growth by assumption. A lack of deposition by the precursor alone, or a window's upper end, is therefore no sign that it's stable. In the other limit, if its carbon can also become graphite with no barrier, which may be too easy, the precursor alone first goes on depositing at 225 °C in rev-vdW-DF2. Only bare C atoms and chains become graphite, so any other fragments can jam the face, and delay that by over 100 K. Growth counts as self-limited at 225 °C in rev-vdW-DF2, though it's unlimited at a lower temperature. Only thresholds tell the two apart, so it may still rise in step with the dose.", "rev-vdW-DF2": 0.0, "r²SCAN+rVV10": 0.0, "optB88-vdW": 0.0, "RPBE": 0.0}, {"member": "Ir(EtCp)(cod)", "note": "Any metal from the precursor by itself grows at this compound face's rates, though it would soon cover the face, so such growth may be false. The precursor's carbon has no sink in the model's main runs, so any that stays shuts the face, and limits the growth by assumption. A lack of deposition by the precursor alone, or a window's upper end, is therefore no sign that it's stable. In the other limit, if its carbon can also become graphite with no barrier, which may be too easy, the precursor alone first goes on depositing at 500 °C in rev-vdW-DF2. Only bare C atoms and chains become graphite, so any other fragments can jam the face, and delay that by over 100 K.", "rev-vdW-DF2": 0.0, "r²SCAN+rVV10": 0.0, "optB88-vdW": 0.0, "RPBE": 0.0}, {"member": "Ir(Me-amd)(CO)2", "note": "Any metal from the precursor by itself grows at this compound face's rates, though it would soon cover the face, so such growth may be false. As the precursor lands, a ligand already lets go of much of its hold on the metal, so its binding includes that, and its first barriers aren't those of the whole molecule. Whether a search finds such a form is partly chance, and can make similar precursors' binding differ by over 2 eV. The precursor's carbon has no sink in the model's main runs, so any that stays shuts the face, and limits the growth by assumption. A lack of deposition by the precursor alone, or a window's upper end, is therefore no sign that it's stable. In the other limit, if its carbon can also become graphite with no barrier, which may be too easy, the precursor alone first goes on depositing at 225 °C in rev-vdW-DF2. Only bare C atoms and chains become graphite, so any other fragments can jam the face, and delay that by over 100 K.", "rev-vdW-DF2": 0.0, "r²SCAN+rVV10": 0.0, "optB88-vdW": 0.0, "RPBE": 0.0}, {"member": "Ir(acac)(CO)2", "note": "Any metal from the precursor by itself grows at this compound face's rates, though it would soon cover the face, so such growth may be false. As the precursor lands, a ligand already lets go of much of its hold on the metal, so its binding includes that, and its first barriers aren't those of the whole molecule. Whether a search finds such a form is partly chance, and can make similar precursors' binding differ by over 2 eV. The precursor's carbon has no sink in the model's main runs, so any that stays shuts the face, and limits the growth by assumption. A lack of deposition by the precursor alone, or a window's upper end, is therefore no sign that it's stable. In the other limit, if its carbon can also become graphite with no barrier, which may be too easy, the precursor alone first goes on depositing at 550 °C in rev-vdW-DF2. Only bare C atoms and chains become graphite, so any other fragments can jam the face, and delay that by over 100 K. Near or below the simulated amounts of O*, DFT's layers rebuild the face or react, so their saturation is unsure, and a real face may go on reacting.", "rev-vdW-DF2": 0.0, "r²SCAN+rVV10": 0.0, "optB88-vdW": 0.0, "RPBE": 0.0}, {"member": "Ir(acac)3", "note": "Any metal from the precursor by itself grows at this compound face's rates, though it would soon cover the face, so such growth may be false. The precursor's carbon has no sink in the model's main runs, so any that stays shuts the face, and limits the growth by assumption. A lack of deposition by the precursor alone, or a window's upper end, is therefore no sign that it's stable. In the other limit, if its carbon can also become graphite with no barrier, which may be too easy, the precursor alone first goes on depositing at 250 °C in rev-vdW-DF2. Only bare C atoms and chains become graphite, so any other fragments can jam the face, and delay that by over 100 K.", "rev-vdW-DF2": 0.0, "r²SCAN+rVV10": 0.0, "optB88-vdW": 0.0, "RPBE": 0.0}, {"member": "IrCl(CO)3", "note": "Any metal from the precursor by itself grows at this compound face's rates, though it would soon cover the face, so such growth may be false. The precursor's carbon has no sink in the model's main runs, so any that stays shuts the face, and limits the growth by assumption. A lack of deposition by the precursor alone, or a window's upper end, is therefore no sign that it's stable. In the other limit, if its carbon can also become graphite with no barrier, which may be too easy, the precursor alone first goes on depositing at 325 °C in rev-vdW-DF2. Only bare C atoms and chains become graphite, so any other fragments can jam the face, and delay that by over 100 K. Near or below the simulated amounts of Cl*, DFT's layers rebuild the face or react, so their saturation is unsure, and a real face may go on reacting.", "rev-vdW-DF2": 0.0, "r²SCAN+rVV10": 0.0, "optB88-vdW": 0.0, "RPBE": 0.0}, {"member": "IrCl3", "note": "Any metal from the precursor by itself grows at this compound face's rates, though it would soon cover the face, so such growth may be false. In rev-vdW-DF2, if it is as volatile as IrI3, IrCl3's dose is over 10,000 times its vapour pressure at 50 to 600 °C, so it would probably just condense there. The model doesn't let it, so any growth there may be false. Near or below the simulated amounts of Cl*, DFT's layers rebuild the face or react, so their saturation is unsure, and a real face may go on reacting.", "rev-vdW-DF2": 0.0, "r²SCAN+rVV10": 0.0, "optB88-vdW": 0.0, "RPBE": 0.0}, {"member": "IrCp(CO)2", "note": "Any metal from the precursor by itself grows at this compound face's rates, though it would soon cover the face, so such growth may be false. As the precursor lands, a ligand already lets go of much of its hold on the metal, so its binding includes that, and its first barriers aren't those of the whole molecule. Whether a search finds such a form is partly chance, and can make similar precursors' binding differ by over 2 eV. The precursor's carbon has no sink in the model's main runs, so any that stays shuts the face, and limits the growth by assumption. A lack of deposition by the precursor alone, or a window's upper end, is therefore no sign that it's stable. In the other limit, if its carbon can also become graphite with no barrier, which may be too easy, the precursor alone first goes on depositing at 350 °C in rev-vdW-DF2. Only bare C atoms and chains become graphite, so any other fragments can jam the face, and delay that by over 100 K.", "rev-vdW-DF2": 0.0, "r²SCAN+rVV10": 25.0, "optB88-vdW": 0.0, "RPBE": 0.0}, {"member": "IrF6", "note": "Near or below the simulated amounts of F*, DFT's layers rebuild the face or react, so their saturation is unsure, and a real face may go on reacting.", "rev-vdW-DF2": 0.0, "r²SCAN+rVV10": 0.0, "optB88-vdW": 0.0, "RPBE": 0.0}, {"member": "IrH(PF3)4", "note": "At 625 °C in r²SCAN+rVV10 the deposit's ratio of Si to Ir is over an eighth off 1, so some or all of it is another silicide or the metal, though it counts as IrSi. Any metal from the precursor by itself grows at this compound face's rates, though it would soon cover the face, so such growth may be false. Growth counts as self-limited at 625 to 650 °C in rev-vdW-DF2, though it's unlimited at a lower temperature. Only thresholds tell the two apart, so it may still rise in step with the dose. Near or below the simulated amounts of P*, DFT's layers rebuild the face or react, so their saturation is unsure, and a real face may go on reacting.", "rev-vdW-DF2": 0.0, "r²SCAN+rVV10": 0.0, "optB88-vdW": 0.0, "RPBE": 0.0}], "agreement": {"margin": 25.0, "all methods but RPBE": {"on_each_member's_sign": {"agree": 0, "disagree": 0, "too_close_to_tell": 12}, "on_each_pair's_order": {"agree": 0, "disagree": 0, "too_close_to_tell": 66}}, "all methods": {"on_each_member's_sign": {"agree": 0, "disagree": 0, "too_close_to_tell": 12}, "on_each_pair's_order": {"agree": 0, "disagree": 0, "too_close_to_tell": 66}}, "r²SCAN+rVV10 against rev-vdW-DF2": {"on_each_member's_sign": {"agree": 0, "disagree": 0, "too_close_to_tell": 12}, "on_each_pair's_order": {"agree": 0, "disagree": 0, "too_close_to_tell": 66}, "mean_difference": 8.33, "mean_absolute_difference_as_percent_of_the_mean_size": null, "mean_absolute_difference_in_changes_between_members_as_percent_of_their_mean_size": null}, "optB88-vdW against rev-vdW-DF2": {"on_each_member's_sign": {"agree": 0, "disagree": 0, "too_close_to_tell": 12}, "on_each_pair's_order": {"agree": 0, "disagree": 0, "too_close_to_tell": 66}, "mean_difference": 0.0, "mean_absolute_difference_as_percent_of_the_mean_size": null, "mean_absolute_difference_in_changes_between_members_as_percent_of_their_mean_size": null}, "RPBE against rev-vdW-DF2": {"on_each_member's_sign": {"agree": 0, "disagree": 0, "too_close_to_tell": 12}, "on_each_pair's_order": {"agree": 0, "disagree": 0, "too_close_to_tell": 66}, "mean_difference": 0.0, "mean_absolute_difference_as_percent_of_the_mean_size": null, "mean_absolute_difference_in_changes_between_members_as_percent_of_their_mean_size": null}}}]}